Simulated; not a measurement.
{"series": "Ordered monolayers: R = octadecyl; hydroxylated rutile SnO₂(110), with 4.7 terminal OH and 4.7 bridging OH per nm²; 3.11 molecules per nm²", "what_changes": "the head", "about": "These values are gathered from the members' own records, and the series may have further members that aren't given here. A pair of members is compared in the methods that have both. The methods disagree on it if two put it in opposite orders, each by more than any stated margin, and it's otherwise too close to tell if one is within that margin. Signs are counted likewise. A percentage is null where the mean size is within the margin. Agreement between methods doesn't show that they're right.", "quantities": [{"quantity": "the energy of the equation, per molecule, in eV", "methods_and_checks": ["Plane-wave PAW DFT in VASP 6.6.1, at 0 K with no vibrations. rev-vdW-DF2 relaxed the structures, and r²SCAN+rVV10, optB88-vdW and BEEF-vdW are single points on those. These calculations missed our marks against measured monolayers, as their changes of work function are off by 69 to 87%, mostly too negative, and their energies are unchecked. A second, harder search of 55 random layers found a packing over 0.1 eV lower for 3 of them, by up to 0.3 eV (16%). It moved their changes of work function, which depend strongly on the packing, by about 0.14 eV (12%) on average, and by up to 1.6 eV."], "members": [{"member": "O–H* + R–Si(OH)₃ → O–Si(OH)₂R* + H₂O", "rev-vdW-DF2": -1.83, "r²SCAN+rVV10": -1.97, "optB88-vdW": -2.58, "BEEF-vdW": -1.21}, {"member": "O–H* + R–SiMe₂(NMe₂) → O–SiMe₂R* + HNMe₂", "rev-vdW-DF2": -1.62, "r²SCAN+rVV10": -1.73, "optB88-vdW": -2.37, "BEEF-vdW": -1.22}], "agreement": {"margin": 0.1, "all methods": {"on_each_member's_sign": {"agree": 2, "disagree": 0}, "on_each_pair's_order": {"agree": 0, "disagree": 0, "too_close_to_tell": 1}}, "r²SCAN+rVV10 against rev-vdW-DF2": {"on_each_member's_sign": {"agree": 2, "disagree": 0}, "on_each_pair's_order": {"agree": 1, "disagree": 0}, "mean_difference": -0.125, "mean_absolute_difference_as_percent_of_the_mean_size": 7.2, "mean_absolute_difference_in_changes_between_members_as_percent_of_their_mean_size": 14.3}, "optB88-vdW against rev-vdW-DF2": {"on_each_member's_sign": {"agree": 2, "disagree": 0}, "on_each_pair's_order": {"agree": 1, "disagree": 0}, "mean_difference": -0.75, "mean_absolute_difference_as_percent_of_the_mean_size": 43.5, "mean_absolute_difference_in_changes_between_members_as_percent_of_their_mean_size": 0.0}, "BEEF-vdW against rev-vdW-DF2": {"on_each_member's_sign": {"agree": 2, "disagree": 0}, "on_each_pair's_order": {"agree": 0, "disagree": 0, "too_close_to_tell": 1}, "mean_difference": 0.51, "mean_absolute_difference_as_percent_of_the_mean_size": 29.6, "mean_absolute_difference_in_changes_between_members_as_percent_of_their_mean_size": 104.8}}}, {"quantity": "the change of work function, in eV", "methods_and_checks": ["Plane-wave PAW DFT in VASP 6.6.1, at 0 K with no vibrations. rev-vdW-DF2 relaxed the structures, and r²SCAN+rVV10, optB88-vdW and BEEF-vdW are single points on those. These calculations missed our marks against measured monolayers, as their changes of work function are off by 69 to 87%, mostly too negative, and their energies are unchecked. A second, harder search of 55 random layers found a packing over 0.1 eV lower for 3 of them, by up to 0.3 eV (16%). It moved their changes of work function, which depend strongly on the packing, by about 0.14 eV (12%) on average, and by up to 1.6 eV."], "members": [{"member": "O–H* + R–Si(OH)₃ → O–Si(OH)₂R* + H₂O", "rev-vdW-DF2": 0.34, "r²SCAN+rVV10": 0.38, "optB88-vdW": 0.34, "BEEF-vdW": 0.33}, {"member": "O–H* + R–SiMe₂(NMe₂) → O–SiMe₂R* + HNMe₂", "rev-vdW-DF2": -0.46, "r²SCAN+rVV10": -0.42, "optB88-vdW": -0.46, "BEEF-vdW": -0.45}], "agreement": {"margin": 0.3, "all methods": {"on_each_member's_sign": {"agree": 2, "disagree": 0}, "on_each_pair's_order": {"agree": 1, "disagree": 0}}, "r²SCAN+rVV10 against rev-vdW-DF2": {"on_each_member's_sign": {"agree": 2, "disagree": 0}, "on_each_pair's_order": {"agree": 1, "disagree": 0}, "mean_difference": 0.04, "mean_absolute_difference_as_percent_of_the_mean_size": 10.0, "mean_absolute_difference_in_changes_between_members_as_percent_of_their_mean_size": 0.0}, "optB88-vdW against rev-vdW-DF2": {"on_each_member's_sign": {"agree": 2, "disagree": 0}, "on_each_pair's_order": {"agree": 1, "disagree": 0}, "mean_difference": 0.0, "mean_absolute_difference_as_percent_of_the_mean_size": 0.0, "mean_absolute_difference_in_changes_between_members_as_percent_of_their_mean_size": 0.0}, "BEEF-vdW against rev-vdW-DF2": {"on_each_member's_sign": {"agree": 2, "disagree": 0}, "on_each_pair's_order": {"agree": 1, "disagree": 0}, "mean_difference": 0.0, "mean_absolute_difference_as_percent_of_the_mean_size": 2.5, "mean_absolute_difference_in_changes_between_members_as_percent_of_their_mean_size": 2.5}}}]}